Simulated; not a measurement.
{"property": "cleavage with guests", "host": "Co", "host_structure": "hcp", "plane": "(0 0 0 1)", "guest": "Cu on Co sites", "coverage": "4.78 per nm², which is 1 in 4 of the plane's own cells", "series": ["The cleavage of hcp Co on (0 0 0 1), with guests on Co sites, 1 in 4 cells", "The cleavage of hcp Co on (0 0 0 1), with Cu on Co sites"], "definition": "The guests lie in an ordered sheet at the cut. The work of separation is the energy to part the crystal at a cut, per unit area, and so is the sum of the two new faces' energies. The rigid one moves the two sides apart with no atom relaxed, and the traction is its slope with the opening. The relaxed work's change for each guest is the guest's energy on the new face less that in the crystal, which is the segregation energy in Rice and Wang's theory of embrittlement. A negative one weakens the crystal. The number of guests is fixed, as in a fast fracture, and every cell is neutral. The relaxed work takes them from their lowest form in the crystal to their lowest on a face, and the rigid one parts the crystal as it has relaxed around them. The rigid values are those of one cut. The cut one layer further along, or one that leaves the guests on the other half, can be weaker. Other defects of the same atoms in the crystal, such as an interstitial guest beside a vacancy, weren't searched, and may be lower. The z axis is the plane's normal, so a slab's upper face is (0 0 0 1).", "method": "PBEsol in VASP 6.6.1 (a patched build), on 32 sites that are 15.9 Å thick, in a cell of 4.91 × 4.91 Å at 60°, with about 12.5 Å of vacuum once they're apart. The learned potential PET-OMat ranked the plane's cuts, of which PBEsol's lowest was taken, and searched the clean faces for a reconstruction in this cell. It then relaxed the guest from the faces' outermost Co sites, and from each sort of Co site in the crystal, in 22 relaxations. PBEsol relaxed the lowest forms, and every value and structure here is DFT's. In the crystal the plane's lattice and the cell's lean were held, and its height relaxed on the coarser mesh, so the traction at no opening isn't quite zero. The guest was given no moment of its own in its relaxations. Proposed forms in which a layer peels off, or a whole dense plane of a clean face slides onto other sites, were left out, since in a metastable crystal they begin another phase. The slab's middle, with 8 of its atoms, was held as in the crystal. The rest was relaxed on 36 k-points, and the energy is on 81 k-points, with Methfessel–Paxton smearing of 0.16 eV and, where its faces differ, a dipole correction. A relaxation had that only if the slab has a gap and its two vacuum levels differ by over 1 eV. The closed cell has the same points in the plane, and its cut was opened by lengthening its third vector, with fewer points along that as it opens, which can move the curve's tail by up to 3% of the work. All values are from plane waves to 600 eV and the PAW datasets Co_sv_GW and Cu_GW. Stresses were corrected for the basis's Pulay stress. The runs had collinear spin, from a ferromagnetic start. r²SCAN, RPBE and r²SCAN+rVV10 repeated the key energies, and the traction at PBEsol's peak, as single points on its structures, strained to their own lattices, but for r²SCAN+rVV10, which is on r²SCAN's. The other functionals had the starting moments of PBEsol's magnetic states, and tried no others. Bader's charges are from critic2. Neighbours are listed out to 2.98 Å, or to 1.22 times the nearest one's distance if that is more, and gaps are those on the k-mesh. There is no spin–orbit coupling, zero-point motion or temperature.", "known_errors": "On the cases calculated so far, the main method missed its check against published measurements, most of them taken from abstracts or at second hand: against solutes' measured enthalpies of segregation to elements' surfaces, the sign was right in 63 of 69. The size was off by 85% (0.33 eV) at the median of 30, and typically 1.7 times the measured one, and the order was right in 87% of the pairs whose measurements differ by over 30%. In a few tests, a finer k-mesh, a thicker slab or single points in a second code, our DFT code, moved a guest's change in the relaxed work by about 0.01 eV, or under 1% of its cell's work. A harder search of 9 random cases moved none by over 0.01 eV. Those forms are included, but a face, or a guest on a site, may have a lower one too. The changes in the rigid work and the traction depend far more on the guest's form, and on how it lies to the cut: with N in AlN, two equally low forms give the first as 0.0 and −1.0 eV. r²SCAN overstates ferromagnetic metals' moments, so PBEsol is the main method here.", "change_in_the_relaxed_work_eV_per_guest": {"PBEsol": -0.42, "r2SCAN": -0.26, "RPBE": -0.4, "r2SCAN+rVV10": -0.27}, "agreement_on_that_change": "The methods agree on the sign. They span 0.16 eV, or 47% of their mean size.", "change_in_the_relaxed_work_percent": {"PBEsol": -6.3, "r2SCAN": -4.5, "RPBE": -7.6, "r2SCAN+rVV10": -4.1}, "change_in_the_rigid_work_eV_per_guest": {"PBEsol": -0.38, "r2SCAN": -0.27, "RPBE": -0.37, "r2SCAN+rVV10": -0.28}, "change_in_the_peak_traction_percent": {"PBEsol": -4.6, "r2SCAN": -5.2, "RPBE": -5.0, "r2SCAN+rVV10": -4.9}, "agreement_on_the_traction's_change": "The methods agree on the sign. They span 0.6 percentage points, or 12% of their mean size.", "relaxed_work_of_separation_J_per_m2": {"with_guests": {"PBEsol": 4.75, "r2SCAN": 4.19, "RPBE": 3.51, "r2SCAN+rVV10": 4.86}, "clean": {"PBEsol": 5.07, "r2SCAN": 4.38, "RPBE": 3.8, "r2SCAN+rVV10": 5.07}}, "peak_traction_GPa": {"with_guests": {"PBEsol": 34.6, "r2SCAN": 32.9, "RPBE": 27.5, "r2SCAN+rVV10": 35.1}, "clean": {"PBEsol": 36.3, "r2SCAN": 34.7, "RPBE": 28.9, "r2SCAN+rVV10": 36.9}}, "cut": {"bonds_broken_in_the_cell": "12 Co–Co of 2.44 Å", "outermost_atoms": "4 Co on both faces", "gap_between_its_atomic_planes_ang": 1.98}, "perfect_crystal_PBEsol": {"space_group": "P6_3/mmc (194)", "conventional_cell_to_which_the_indices_refer": {"a_ang": 2.457, "c_ang": 3.969, "gamma": 120.0}, "atoms": [{"element": "Co", "neighbours_ang": "6 Co at 2.439, 6 Co at 2.457", "bader_charge_e": 0.0, "moment_muB": 1.64}]}, "guest_in_the_crystal_PBEsol": {"distance_from_the_cut's_middle_ang": 1.01, "neighbours_ang": "12 Co at 2.461", "bader_charge_e": -0.11, "moment_muB": 0.12, "expansion_along_the_normal_on_the_coarser_mesh_ang": 0.05, "that_on_the_finer_mesh_estimated_from_its_remaining_stress_ang": 0.02, "starts_on_the_coarser_mesh": [{"start": "one of the search's", "ended": "as the one given"}], "structure": {"cell_ang": [[4.915, 0.0, 0.0], [2.457, 4.256, 0.0], [0.0, 0.0, 15.927]], "atoms_ang": ["Co -1.229 -0.710 1.020", "Co -1.229 0.709 3.008", "Co -1.229 -0.710 4.982", "Co -1.229 0.709 6.968", "Co -1.229 -0.710 8.954", "Co -1.229 0.709 10.927", "Co -1.229 -0.710 12.916", "Co 0.000 1.419 1.020", "Co 0.002 2.836 2.984", "Co 0.001 1.419 4.982", "Co -0.002 2.839 6.968", "Co 0.001 1.419 8.954", "Co 0.002 2.836 10.952", "Co 0.000 1.419 12.916", "Co 0.009 2.832 14.931", "Co 1.229 -0.709 1.004", "Co 1.229 0.711 2.984", "Co 1.229 -0.709 4.989", "Co 1.229 0.707 6.968", "Co 1.229 -0.709 8.947", "Co 1.229 0.711 10.952", "Co 1.229 -0.709 12.932", "Co 1.229 0.720 14.931", "Co 2.457 1.419 1.020", "Co 2.456 2.836 2.984", "Co 2.457 1.419 4.982", "Co 2.459 2.839 6.968", "Co 2.457 1.419 8.954", "Co 2.456 2.836 10.952", "Co 2.457 1.419 12.916", "Co 2.448 2.832 14.931", "Cu -1.229 0.709 14.931"]}}, "guest_on_a_face_PBEsol": {"face": "upper", "height_over_the_host's_outermost_atom_ang": 0.17, "neighbours_ang": "6 Co at 2.463, 3 Co at 2.512", "bader_charge_e": -0.12, "moment_muB": 0.08, "work_function_eV": {"upper_face": 5.07, "lower_face": 5.13}, "moment_muB_per_cell": 49.46, "starts_on_the_coarser_mesh": [{"start": "one of the search's", "ended": "as the one given"}], "structure": {"cell_ang": [[4.915, 0.0, 0.0], [2.457, 4.256, 0.0], [0.0, 0.0, 26.4]], "atoms_ang": ["Co -1.229 -0.709 6.294", "Co -1.229 0.709 8.225", "Co -1.229 -0.709 10.232", "Co -1.229 0.709 12.203", "Co -1.229 -0.710 14.188", "Co -1.229 0.709 16.151", "Co -1.229 -0.699 18.157", "Co -0.001 1.418 6.294", "Co 0.000 2.837 8.221", "Co -0.001 1.418 10.232", "Co 0.000 2.837 12.203", "Co 0.000 1.419 14.188", "Co 0.005 2.834 16.174", "Co -0.009 1.414 18.157", "Co 0.006 2.834 20.070", "Co 1.228 -0.710 6.295", "Co 1.228 0.709 8.221", "Co 1.228 -0.710 10.233", "Co 1.228 0.709 12.203", "Co 1.228 -0.710 14.188", "Co 1.228 0.716 16.174", "Co 1.228 -0.710 18.134", "Co 1.228 0.716 20.070", "Co 2.457 1.418 6.294", "Co 2.457 2.837 8.221", "Co 2.457 1.418 10.232", "Co 2.457 2.837 12.203", "Co 2.457 1.419 14.188", "Co 2.451 2.834 16.174", "Co 2.466 1.414 18.157", "Co 2.451 2.834 20.070", "Cu -1.229 0.709 20.237"]}}, "clean_slab_PBEsol": {"work_function_eV": 5.13, "moment_muB_per_cell": 51.3, "largest_move_from_the_crystal's_sites_ang": 0.04}, "rigid_opening_with_guests_PBEsol": {"columns": ["opening_ang", "energy_J_per_m2", "traction_GPa", "largest_moment_muB"], "rows": ["0 | 0.0 | 0.92 | 1.66", "0.25 | 0.421 | 27.7 | 1.7", "0.45 | 1.058 | 34.2 | 1.73", "0.53 | 1.335 | 34.6 | 1.73", "0.65 | 1.748 | 33.7 | 1.74", "0.9 | 2.54 | 28.9 | 1.76", "1.4 | 3.681 | 16.8 | 1.76", "2.2 | 4.52 | 5.49 | 1.76", "apart | 4.856 | – | 1.75"]}, "rigid_opening_clean_PBEsol": {"columns": ["opening_ang", "energy_J_per_m2", "traction_GPa", "largest_moment_muB"], "rows": ["0 | 0.0 | -0.28 | 1.64", "0.25 | 0.416 | 28.7 | 1.7", "0.45 | 1.076 | 35.7 | 1.74", "0.54 | 1.403 | 36.3 | 1.75", "0.65 | 1.801 | 35.6 | 1.76", "0.9 | 2.638 | 30.7 | 1.77", "1.4 | 3.866 | 18.5 | 1.77", "2.2 | 4.782 | 6.15 | 1.76", "apart | 5.146 | – | 1.75"]}, "run_times": ["PBEsol relaxation of the crystal, in VASP (2 atoms): 621 s on 16 vCPUs (AMD EPYC).", "a search of cuts and their faces on the learned potential PET-OMat (8 atoms): 59 s on 16 vCPUs (Intel Xeon).", "PBEsol relaxation of a slab, in VASP (8 atoms): 302 s on 16 vCPUs (AMD EPYC).", "PBEsol relaxation of a slab, from a shake, in VASP (8 atoms): 1,439 s on 16 vCPUs (AMD EPYC).", "a search of faces in a wider cell on the learned potential PET-OMat (32 atoms): 174 s on 16 vCPUs (AMD EPYC).", "PBEsol relaxation of a slab, in VASP, 2 runs (32 atoms): 1,550 to 3,005 s each on 32 vCPUs (AMD EPYC).", "PBEsol relaxation of a slab, from a shake, in VASP (32 atoms): 11,668 s on 32 vCPUs (AMD EPYC).", "a search of a guest's sites on the learned potential PET-OMat (32 atoms): 49 s on 16 vCPUs (AMD EPYC).", "PBEsol single point of the closed cell, in VASP, 3 runs (32 atoms): 987 to 1,198 s each on 32 vCPUs (AMD EPYC, Intel Xeon).", "PBEsol single point of a slab, in VASP, 4 runs (32 atoms): 1,635 to 2,152 s each on 32 vCPUs (AMD EPYC, Intel Xeon).", "PBEsol single point of a partly opened cut, in VASP, 14 runs (32 atoms): 1,065 to 2,015 s each on 32 vCPUs (AMD EPYC, Intel Xeon).", "r²SCAN relaxation of the crystal, in VASP (2 atoms): 538 s on 16 vCPUs (AMD EPYC).", "r²SCAN single point of the closed cell, in VASP, 2 runs (32 atoms): 1,432 to 2,687 s each on 32 vCPUs (AMD EPYC).", "r²SCAN single point of a slab, in VASP, 4 runs (32 atoms): 1,884 to 3,647 s each on 32 vCPUs (AMD EPYC, Intel Xeon).", "r²SCAN single point of a partly opened cut, in VASP, 2 runs (32 atoms): 1,896 to 2,935 s each on 32 vCPUs (AMD EPYC, Intel Xeon).", "RPBE relaxation of the crystal, in VASP (2 atoms): 219 s on 16 vCPUs (AMD EPYC).", "RPBE single point of the closed cell, in VASP, 2 runs (32 atoms): 897 to 1,320 s each on 32 vCPUs (AMD EPYC, Intel Xeon).", "RPBE single point of a slab, in VASP, 4 runs (32 atoms): 1,266 to 3,245 s each on 32 vCPUs (AMD EPYC, Intel Xeon).", "RPBE single point of a partly opened cut, in VASP, 2 runs (32 atoms): 1,412 to 2,414 s each on 32 vCPUs (AMD EPYC, Intel Xeon).", "r²SCAN+rVV10 single point of the closed cell, in VASP, 2 runs (32 atoms): 2,152 to 2,217 s each on 32 vCPUs (AMD EPYC, Intel Xeon).", "r²SCAN+rVV10 single point of a slab, in VASP, 4 runs (32 atoms): 2,270 to 4,304 s each on 32 vCPUs (AMD EPYC, Intel Xeon).", "r²SCAN+rVV10 single point of a partly opened cut, in VASP, 2 runs (32 atoms): 2,764 to 3,358 s each on 32 vCPUs (AMD EPYC).", "PBEsol relaxation of the crystal with its guest, in VASP (32 atoms): 2,176 s on 32 vCPUs (AMD EPYC)."]}